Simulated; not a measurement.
{"material": "F-43m BN(100) on R-3m MgCN₂(01-12)", "family": "junctions of semiconductors and insulators", "design": {"substrate": "MgCN2", "film": "BN F-43m", "fit": 1}, "method": "One abrupt interface between two stoichiometric slabs in vacuum, at 0 K, with the film strained to the substrate. Indices are on the axes of each space group's standard setting. Each crystal was relaxed beforehand in r²SCAN+rVV10 in VASP. The learned potential PET-MAD ranked its faces and endings, and with D3 chose the arrangement, and but for magnetic metals and some other magnets set the film's thinning and inner displacements and each slab's far face, which DFT holds as they are. r²SCAN+rVV10 in our DFT code (PAW, 480 eV, dipole correction) relaxed up to 6 Å on each side of the interface, and the same atoms of each slab alone, for up to three pairs of endings. The values are those of the pair with the highest work of separation less the cost of its two cuts, which is the potential's less what the bare slabs gain in DFT. Band edges are those of the unstrained bulk crystals in HSE06, plus any spin–orbit shift from r²SCAN in VASP, lined up by the atoms' potentials in each slab's middle, and followed to the interface along any field there.", "check_against_measurements": {"summary": "The valence offsets were compared with published measurements on 103 pairs, whatever face was measured, and the conduction offsets on 40, many of them derived from measured gaps. They were 0.91 and 0.93 eV off (root mean square). Half of the valence offsets were within 0.38 eV, but 19 missed by over 1 eV, and the worst by 3.9 eV. Sorted afterwards, those with a face that is said to be made neutral by a partly filled plane, or with a warning of a field, did no better than predicting no change, and those with a gap of over 6 eV were about 1.2 eV off. The work and the dipole are unchecked. About a fifth of the library was added after this comparison: most of its magnets, ordered alloys and semimetals, every crystal of over 24 atoms, and those with Pr, Nd or a noble gas.", "properties": {"valence offset": {"bar": "missed, with a mean error in a change of 0.92 eV, against a bar of 0.35 and 1.76 for predicting no change", "least_change_taken_as_resolved": "0.95 eV"}, "conduction offset": {"bar": "missed, with a mean error in a change of 0.70 eV, against a bar of 0.35 and 1.42 for predicting no change", "least_change_taken_as_resolved": "0.95 eV"}}}, "known_limit": "Our DFT code often warns that a k-mesh, which is shifted off Γ, lacks the crystal's symmetry. For 107 bulk crystals with that warning, the HSE06 gaps were within 0.1 eV of VASP's. Its effect on the slabs is untested.", "warnings": ["Nothing tests how far the two crystals would react in time, or whether this interface could be grown. Other faces, endings or oxygen contents can give very different values."], "caution": "Some of these results are doubtful; see the notes after them.", "substrate": {"formula": "MgCN2", "space_group": "R-3m", "lattice_lengths_A": [3.243, 3.243, 14.116], "face": "(01-12)", "cells_in_the_ending": 1, "outer_planes_before_relaxing": "N, MgC at 0.5 Å, N at 0.9 Å, N at 2.6 Å", "on_the_relaxed_bare_face": "each element's outermost atom lies at a depth of 0.0 Å for N, 0.3 Å for C and 0.5 Å for Mg", "hse06_gap_eV": 5.03, "r2scan_rvv10_gap_without_spin_orbit_coupling_eV": 4.21, "spin_orbit_coupling_included": false, "bare_ionisation_energy_eV": 6.16, "bare_electron_affinity_eV": 1.13}, "film": {"formula": "BN", "space_group": "F-43m", "lattice_lengths_A": [3.611, 3.611, 3.611], "face": "(100)", "cells_in_the_ending": 2, "outer_planes_before_relaxing": "B, N₂ at 0.9 Å, B₂ at 1.8 Å, N₂ at 2.7 Å", "on_the_relaxed_bare_face": "each element's outermost atom lies at a depth of 0.0 Å for B and 0.4 Å for N", "note": "The lattice lengths are the unstrained crystal's, and the bare levels the strained film's.", "hse06_gap_eV": 5.79, "r2scan_rvv10_gap_without_spin_orbit_coupling_eV": 4.96, "spin_orbit_coupling_included": false, "bare_ionisation_energy_eV": 5.88, "bare_electron_affinity_eV": 0.09}, "fit": "8 cells of BN(100) on 3 of MgCN₂(01-12), with [011] along [01-1-1], in 49.3 Å² and 212 atoms; the film is strained by −0.8% and −4.7% in the plane and +1.3% along its normal", "values": {"valence_offset_eV": 0.84, "conduction_offset_eV": 1.61, "work_of_separation_J_per_m2": 0.71, "shortest_distance_across_A": 1.57, "interface_dipole_eV": 0.57, "alignment": "staggered (type II), with the lower conduction edge in MgCN₂ and the higher valence edge in BN"}, "standard_errors": {"valence_offset_eV": 0.05, "conduction_offset_eV": 0.05, "interface_dipole_eV": 0.05}, "definitions": {"valence_offset_eV": "The film's valence edge less the substrate's.", "conduction_offset_eV": "The film's conduction edge less the substrate's.", "work_of_separation_J_per_m2": "The energy to part the interface into two relaxed slabs, with the film still strained.", "shortest_distance_across_A": "The shortest distance between an atom of the substrate and one of the film.", "interface_dipole_eV": "How far joining raises the film's levels against the substrate's, from where a common vacuum level puts them.", "standard_errors": "Rough allowances for tied endings, a field in a slab, charge in r²SCAN's bands or a semimetal's gap on the k-mesh. They aren't statistical, and leave out the method's own error."}, "search": ["the learned potential PET-MAD, with D3's dispersion, relaxed 32 placings of 2 pairs of endings, and has a work of separation of 0.93 J/m² for this one", "MgCN₂ ends, before relaxing and in one cell of its face, in N, MgC at 0.5 Å, N at 0.9 Å, N at 2.6 Å", "BN(100) is made neutral by a partly filled outer plane, and ends, before relaxing and in 2 cells of its face, in B, N₂ at 0.9 Å, B₂ at 1.8 Å, N₂ at 2.7 Å"], "other_endings": ["in the same DFT with BN ending in N, B₂ at 0.9 Å, N₂ at 1.8 Å, B₂ at 2.7 Å, which ranks 0.08 J/m² behind: valence offset −3.62 eV, conduction offset −2.86 eV, dipole +0.46 eV and work of separation 0.32 J/m², with a bare ionisation energy of 10.24 eV for BN and N–N nearest across (its joined cell's furthest atom, of B, moved 0.28 Å; less sure, for a field in a slab and states deep in a bare slab's gap)"], "bonding": "shortest distance across 1.57 Å (B–N, the film's atom first); contacts within 1.17 times their covalent radii and 0.7 Å of both atoms' shortest: B–N 4.1 per nm² at 1.57 Å, N–Mg 4.1 per nm² at 2.06 Å", "structure": {"cell_A": [[0.0, 5.064, 0.0], [-9.729, 0.0, 0.0], [0.0, 0.0, 46.08]], "symbols": "N Mg C N N Mg C N N Mg C N N Mg C N N Mg C N N Mg C N N Mg C N N Mg C N N Mg C N N Mg C N N Mg C N N Mg C N N Mg C N N Mg C N N Mg C N N Mg C N N Mg C N N Mg C N N Mg C N N Mg C N N Mg C N B N N B B N N B B N N B B N N B B N N B B N N B B N N B B N N B B N N B B N N B B N N B B N N B B N N B B N N B B N N B B N N B B N N B B N N B B N N B B N N B B N N B B N N B B N N B B N N B B N N B B N N B B N N B B N N B B N N B B N N B B N N B B N N B", "substrate_atoms": 84, "positions_from_the_learned_potential_A": [[-4.87, 2.48, 7.04], [-3.24, 3.78, 7.48], [-4.86, 1.31, 7.37], [-4.86, 0.13, 7.74], [-3.24, 3.56, 9.62], [-4.87, 4.95, 9.98], [-6.49, 2.41, 10.03], [-6.49, 1.26, 10.44], [-4.86, 4.58, 12.16], [-6.49, 0.91, 12.61], [-4.86, 3.44, 12.61], [-4.86, 2.3, 13.07], [-3.24, 0.56, 14.77], [-4.86, 1.95, 15.22], [-3.24, 4.48, 15.22], [-6.49, 3.34, 15.68], [-4.86, 1.59, 17.38], [-6.49, 2.99, 17.83], [-4.86, 0.46, 17.83], [-4.86, 4.38, 18.29], [-3.22, 2.66, 20.03], [-4.86, 4.04, 20.36], [-6.54, 1.5, 20.42], [-6.57, 0.34, 20.81], [-4.86, 3.76, 22.53], [-6.37, 0.03, 22.87], [-4.86, 2.56, 22.8], [-4.87, 1.4, 23.06], [-1.62, 2.48, 7.04], [-0.0, 3.78, 7.48], [-1.62, 1.31, 7.37], [-1.62, 0.13, 7.74], [-0.0, 3.56, 9.62], [-1.62, 4.95, 9.98], [-3.24, 2.41, 10.03], [-3.24, 1.26, 10.44], [-1.62, 4.58, 12.16], [-3.24, 0.91, 12.61], [-1.62, 3.44, 12.61], [-1.62, 2.3, 13.07], [-0.0, 0.56, 14.77], [-1.62, 1.95, 15.22], [-0.0, 4.48, 15.22], [-3.24, 3.34, 15.68], [-1.62, 1.59, 17.38], [-3.24, 2.99, 17.83], [-1.62, 0.46, 17.83], [-1.62, 4.38, 18.29], [-9.73, 2.64, 20.14], [-1.6, 4.05, 20.42], [-3.19, 1.5, 20.42], [-3.16, 0.35, 20.81], [-1.66, 3.68, 22.88], [-3.36, 0.03, 22.87], [-1.86, 2.59, 23.34], [-2.02, 1.41, 23.73], [-8.11, 2.48, 7.04], [-6.49, 3.78, 7.48], [-8.11, 1.31, 7.37], [-8.11, 0.13, 7.74], [-6.49, 3.56, 9.62], [-8.11, 4.95, 9.98], [-0.0, 2.41, 10.03], [-0.0, 1.26, 10.44], [-8.11, 4.58, 12.16], [0.0, 0.91, 12.61], [-8.11, 3.44, 12.61], [-8.11, 2.3, 13.07], [-6.49, 0.56, 14.77], [-8.11, 1.95, 15.22], [-6.49, 4.48, 15.22], [-9.73, 3.34, 15.68], [-8.11, 1.59, 17.38], [0.0, 2.99, 17.83], [-8.11, 0.46, 17.83], [-8.11, 4.38, 18.29], [-6.51, 2.66, 20.03], [-8.13, 4.05, 20.42], [-9.73, 1.54, 20.67], [-9.73, 0.43, 21.2], [-8.07, 3.68, 22.87], [-9.73, 0.12, 23.38], [-7.87, 2.58, 23.34], [-7.72, 1.41, 23.73], [-7.3, 3.22, 39.04], [-7.3, 1.96, 38.64], [-7.3, 4.49, 38.64], [-6.08, 1.96, 37.71], [-6.08, 4.49, 37.71], [-6.09, 0.69, 36.8], [-8.5, 0.69, 36.8], [-7.3, 3.22, 35.88], [-7.3, 0.69, 35.87], [-7.3, 1.96, 34.98], [-7.3, 4.49, 34.98], [-6.08, 1.96, 34.06], [-6.08, 4.49, 34.06], [-6.08, 0.69, 33.15], [-8.51, 0.69, 33.15], [-7.3, 3.22, 32.23], [-7.3, 0.69, 32.23], [-7.3, 1.96, 31.32], [-7.3, 4.49, 31.32], [-8.51, 4.49, 30.4], [-6.08, 4.49, 30.4], [-6.08, 0.69, 29.49], [-8.51, 0.69, 29.49], [-7.29, 3.22, 28.58], [-7.29, 0.69, 28.58], [-7.29, 1.96, 27.68], [-7.29, 4.48, 27.69], [-8.5, 4.51, 26.78], [-6.11, 4.54, 26.7], [-6.16, 0.71, 25.8], [-8.53, 0.65, 25.91], [-7.4, 0.9, 25.16], [-2.43, 3.22, 39.04], [-2.43, 1.96, 38.64], [-2.43, 4.49, 38.64], [-1.22, 1.96, 37.71], [-1.22, 4.49, 37.71], [-1.23, 0.69, 36.8], [-3.64, 0.69, 36.8], [-2.43, 3.22, 35.88], [-2.43, 0.69, 35.87], [-2.43, 1.96, 34.98], [-2.43, 4.49, 34.98], [-1.22, 1.96, 34.06], [-1.22, 4.49, 34.06], [-1.22, 0.69, 33.15], [-3.65, 0.69, 33.15], [-2.43, 3.22, 32.23], [-2.43, 0.69, 32.23], [-2.43, 1.96, 31.32], [-2.43, 4.49, 31.32], [-3.65, 4.49, 30.4], [-1.22, 4.49, 30.4], [-1.22, 0.69, 29.49], [-3.65, 0.69, 29.49], [-2.44, 3.22, 28.58], [-2.44, 0.69, 28.58], [-2.44, 1.96, 27.68], [-2.44, 4.48, 27.69], [-3.62, 4.54, 26.7], [-1.23, 4.51, 26.78], [-1.2, 0.65, 25.91], [-3.57, 0.71, 25.8], [-2.34, 0.9, 25.16], [-0.0, 0.69, 39.04], [-0.0, 4.49, 38.64], [-0.0, 1.95, 38.64], [-8.51, 4.49, 37.71], [-8.51, 1.96, 37.71], [-8.52, 3.22, 36.8], [-1.21, 3.22, 36.8], [-0.0, 0.69, 35.88], [-9.73, 3.22, 35.87], [-0.0, 4.49, 34.98], [-0.0, 1.96, 34.98], [-8.51, 4.49, 34.06], [-8.51, 1.96, 34.06], [-8.51, 3.22, 33.15], [-1.22, 3.22, 33.15], [-0.0, 0.69, 32.23], [-0.0, 3.22, 32.23], [-0.0, 4.49, 31.32], [-0.0, 1.96, 31.32], [-1.22, 1.96, 30.4], [-8.51, 1.96, 30.4], [-8.51, 3.22, 29.49], [-1.22, 3.22, 29.49], [-0.0, 0.68, 28.6], [-0.0, 3.22, 28.59], [-0.0, 4.48, 27.7], [-0.0, 1.94, 27.71], [-1.21, 1.91, 26.79], [-8.52, 1.91, 26.79], [-8.49, 3.21, 25.89], [-1.24, 3.21, 25.89], [-0.0, 3.2, 25.53], [-4.87, 0.69, 39.04], [-4.87, 4.49, 38.64], [-4.87, 1.95, 38.64], [-3.65, 4.49, 37.71], [-3.65, 1.96, 37.71], [-3.66, 3.22, 36.8], [-6.07, 3.22, 36.8], [-4.86, 0.69, 35.88], [-4.86, 3.22, 35.87], [-4.86, 4.49, 34.98], [-4.86, 1.96, 34.98], [-3.65, 4.49, 34.06], [-3.65, 1.96, 34.06], [-3.65, 3.22, 33.15], [-6.08, 3.22, 33.15], [-4.86, 0.69, 32.23], [-4.86, 3.22, 32.23], [-4.86, 4.49, 31.32], [-4.86, 1.96, 31.32], [-6.08, 1.96, 30.4], [-3.65, 1.96, 30.4], [-3.65, 3.22, 29.49], [-6.08, 3.22, 29.49], [-4.86, 0.7, 28.56], [-4.86, 3.24, 28.55], [-4.87, 4.52, 27.63], [-4.87, 1.96, 27.64], [-6.09, 1.94, 26.71], [-3.64, 1.95, 26.71], [-3.62, 3.25, 25.81], [-6.11, 3.25, 25.81], [-4.86, 3.22, 25.4]], "relaxed_positions_A": [[-4.87, 2.48, 7.04], [-3.24, 3.78, 7.48], [-4.86, 1.31, 7.37], [-4.86, 0.13, 7.74], [-3.24, 3.56, 9.62], [-4.87, 4.95, 9.98], [-6.49, 2.41, 10.03], [-6.49, 1.26, 10.44], [-4.86, 4.58, 12.16], [-6.49, 0.91, 12.61], [-4.86, 3.44, 12.61], [-4.86, 2.3, 13.07], [-3.24, 0.56, 14.77], [-4.86, 1.95, 15.22], [-3.24, 4.48, 15.22], [-6.49, 3.34, 15.68], [-4.86, 1.59, 17.38], [-6.49, 2.99, 17.83], [-4.86, 0.46, 17.83], [-4.86, 4.38, 18.29], [-3.24, 2.64, 19.99], [-4.86, 4.03, 20.38], [-6.52, 1.49, 20.39], [-6.55, 0.34, 20.81], [-4.86, 3.75, 22.54], [-6.38, -0.0, 22.88], [-4.86, 2.55, 22.81], [-4.86, 1.38, 23.08], [-1.62, 2.48, 7.04], [-0.0, 3.78, 7.48], [-1.62, 1.31, 7.37], [-1.62, 0.13, 7.74], [-0.0, 3.56, 9.62], [-1.62, 4.95, 9.98], [-3.24, 2.41, 10.03], [-3.24, 1.26, 10.44], [-1.62, 4.58, 12.16], [-3.24, 0.91, 12.61], [-1.62, 3.44, 12.61], [-1.62, 2.3, 13.07], [0.0, 0.56, 14.77], [-1.62, 1.95, 15.22], [0.0, 4.48, 15.22], [-3.24, 3.34, 15.68], [-1.62, 1.59, 17.38], [-3.24, 2.99, 17.83], [-1.62, 0.46, 17.83], [-1.62, 4.38, 18.29], [-9.73, 2.63, 20.05], [-1.57, 4.02, 20.48], [-3.21, 1.49, 20.39], [-3.17, 0.34, 20.81], [-1.83, 3.52, 22.72], [-3.34, -0.01, 22.88], [-1.95, 2.47, 23.27], [-1.99, 1.33, 23.81], [-8.11, 2.48, 7.04], [-6.49, 3.78, 7.48], [-8.11, 1.31, 7.37], [-8.11, 0.13, 7.74], [-6.49, 3.56, 9.62], [-8.11, 4.95, 9.98], [-0.0, 2.41, 10.03], [-0.0, 1.26, 10.44], [-8.11, 4.58, 12.16], [0.0, 0.91, 12.61], [-8.11, 3.44, 12.61], [-8.11, 2.3, 13.07], [-6.49, 0.56, 14.77], [-8.11, 1.95, 15.22], [-6.49, 4.48, 15.22], [-9.73, 3.34, 15.68], [-8.11, 1.59, 17.38], [0.0, 2.99, 17.83], [-8.11, 0.46, 17.83], [-8.11, 4.38, 18.29], [-6.49, 2.64, 19.99], [-8.16, 4.02, 20.48], [-9.73, 1.48, 20.52], [-9.73, 0.36, 20.98], [-7.89, 3.52, 22.72], [-9.72, 0.58, 24.34], [-7.77, 2.47, 23.27], [-7.73, 1.33, 23.81], [-7.3, 3.26, 39.15], [-7.3, 2.0, 38.76], [-7.3, 4.52, 38.76], [-6.08, 1.99, 37.83], [-6.08, 4.52, 37.83], [-6.09, 0.73, 36.92], [-8.5, 0.73, 36.92], [-7.3, 3.26, 35.99], [-7.29, 0.73, 35.99], [-7.3, 1.99, 35.1], [-7.3, 4.52, 35.1], [-6.08, 1.99, 34.18], [-6.08, 4.52, 34.18], [-6.08, 0.73, 33.27], [-8.51, 0.73, 33.27], [-7.3, 3.26, 32.35], [-7.3, 0.73, 32.35], [-7.3, 1.99, 31.44], [-7.3, 4.52, 31.44], [-8.51, 4.52, 30.52], [-6.08, 4.52, 30.52], [-6.08, 0.73, 29.61], [-8.51, 0.73, 29.61], [-7.29, 3.26, 28.69], [-7.29, 0.72, 28.7], [-7.28, 2.0, 27.79], [-7.28, 4.52, 27.8], [-8.49, 4.54, 26.9], [-6.1, 4.58, 26.82], [-6.12, 0.75, 25.9], [-8.51, 0.69, 26.0], [-7.34, 0.93, 25.27], [-2.43, 3.26, 39.15], [-2.43, 2.0, 38.76], [-2.43, 4.52, 38.76], [-1.21, 1.99, 37.83], [-1.22, 4.52, 37.83], [-1.23, 0.73, 36.92], [-3.64, 0.73, 36.92], [-2.43, 3.26, 35.99], [-2.43, 0.73, 35.99], [-2.43, 1.99, 35.1], [-2.43, 4.52, 35.1], [-1.22, 1.99, 34.18], [-1.22, 4.52, 34.18], [-1.22, 0.73, 33.27], [-3.65, 0.73, 33.27], [-2.43, 3.26, 32.35], [-2.43, 0.73, 32.35], [-2.43, 1.99, 31.44], [-2.43, 4.52, 31.44], [-3.65, 4.52, 30.52], [-1.22, 4.52, 30.52], [-1.22, 0.73, 29.61], [-3.65, 0.73, 29.61], [-2.44, 3.26, 28.69], [-2.44, 0.72, 28.7], [-2.44, 2.0, 27.79], [-2.44, 4.52, 27.8], [-3.63, 4.58, 26.82], [-1.24, 4.54, 26.9], [-1.22, 0.69, 26.0], [-3.61, 0.75, 25.9], [-2.39, 0.93, 25.27], [-0.0, 0.73, 39.15], [-0.0, 4.53, 38.76], [-0.0, 1.99, 38.76], [-8.51, 4.52, 37.83], [-8.51, 1.99, 37.83], [-8.52, 3.26, 36.92], [-1.2, 3.26, 36.92], [0.0, 0.73, 35.99], [-9.73, 3.26, 35.99], [0.0, 4.52, 35.1], [0.0, 1.99, 35.1], [-8.51, 4.52, 34.18], [-8.51, 1.99, 34.18], [-8.51, 3.26, 33.27], [-1.22, 3.26, 33.27], [0.0, 0.73, 32.35], [0.0, 3.26, 32.35], [0.0, 4.52, 31.44], [0.0, 1.99, 31.44], [-1.22, 1.99, 30.52], [-8.51, 1.99, 30.52], [-8.51, 3.26, 29.61], [-1.22, 3.26, 29.61], [0.0, 0.72, 28.71], [0.0, 3.26, 28.7], [-0.0, 4.52, 27.81], [-0.0, 1.97, 27.81], [-1.22, 1.95, 26.91], [-8.51, 1.95, 26.91], [-8.48, 3.24, 25.99], [-1.24, 3.24, 25.99], [0.0, 3.24, 25.62], [-4.87, 0.73, 39.15], [-4.86, 4.53, 38.76], [-4.86, 1.99, 38.76], [-3.65, 4.52, 37.83], [-3.65, 1.99, 37.83], [-3.66, 3.26, 36.92], [-6.07, 3.26, 36.92], [-4.86, 0.73, 35.99], [-4.86, 3.26, 35.99], [-4.86, 4.52, 35.1], [-4.86, 1.99, 35.1], [-3.65, 4.52, 34.18], [-3.65, 1.99, 34.18], [-3.65, 3.26, 33.27], [-6.08, 3.26, 33.27], [-4.86, 0.73, 32.35], [-4.86, 3.26, 32.35], [-4.86, 4.52, 31.44], [-4.86, 1.99, 31.44], [-6.08, 1.99, 30.52], [-3.65, 1.99, 30.52], [-3.65, 3.26, 29.61], [-6.08, 3.26, 29.61], [-4.86, 0.73, 28.68], [-4.86, 3.27, 28.67], [-4.86, 4.56, 27.75], [-4.86, 2.0, 27.76], [-6.08, 1.98, 26.82], [-3.65, 1.98, 26.82], [-3.62, 3.29, 25.92], [-6.11, 3.28, 25.92], [-4.87, 3.27, 25.5]], "largest_force_eV_per_A": 0.176}, "notes_on_the_results": {"warnings": ["The slab of BN carries a field, by which its levels are put 0.34 eV higher at the interface than in its middle. The values are less sure for that.", "BN's bare levels, and so the dipole, are those of its partly filled plane, and may be far from a real surface's. So may the line-up, where the crystals hardly bond.", "The joined cell has rearranged, moving an atom of Mg in MgCN₂ by 1.4 Å, and another search could end elsewhere.", "The crystals have begun to react or mix, and the values include that. These atoms have lost at least half of their shortest bonds to their own crystal, and are bonded to the other: 1 Mg of MgCN₂ (from N to N)."]}, "run_times": ["structure search with the learned potential PET-MAD and D3 (212 atoms): 924 s on 16 vCPUs (AMD EPYC).", "r²SCAN+rVV10 potentials and edges of a bulk crystal in our DFT code, 2 runs (2 to 4 atoms): 4 to 5 s each on 16 vCPUs (AMD EPYC).", "HSE06 band edges of a bulk crystal in our DFT code, 2 runs (2 to 4 atoms): 6 s each on 16 vCPUs (AMD EPYC).", "r²SCAN+rVV10 relaxation of a slab in our DFT code, 7 runs (84 to 212 atoms): 55 to 1,631 s each on 16 vCPUs (AMD EPYC, Intel Xeon).", "r²SCAN+rVV10 single point of a slab in our DFT code, 5 runs (84 to 212 atoms): 26 to 167 s each on 16 vCPUs (Intel Xeon)."]}